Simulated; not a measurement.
{"material": "P6₃22 BaAl₂O₄(0001) on R3m InSe(0001)", "family": "junctions of semiconductors and insulators", "design": {"substrate": "InSe R3m", "film": "BaAl2O4", "fit": 1}, "method": "One abrupt interface between two stoichiometric slabs in vacuum, at 0 K, with the film strained to the substrate. Indices are on the axes of each space group's standard setting. Each crystal was relaxed beforehand in r²SCAN+rVV10 in VASP. The learned potential PET-MAD ranked its faces and endings, and with D3 chose the arrangement, and but for magnetic metals and some other magnets set the film's thinning and inner displacements and each slab's far face, which DFT holds as they are. r²SCAN+rVV10 in our DFT code (PAW, 480 eV, dipole correction) relaxed up to 6 Å on each side of the interface, and the same atoms of each slab alone, for up to three pairs of endings. The values are those of the pair with the highest work of separation less the cost of its two cuts, which is the potential's less what the bare slabs gain in DFT. Band edges are those of the unstrained bulk crystals in HSE06, plus any spin–orbit shift from r²SCAN in VASP, lined up by the atoms' potentials in each slab's middle, and followed to the interface along any field there.", "check_against_measurements": {"summary": "The valence offsets were compared with published measurements on 103 pairs, whatever face was measured, and the conduction offsets on 40, many of them derived from measured gaps. They were 0.91 and 0.93 eV off (root mean square). Half of the valence offsets were within 0.38 eV, but 19 missed by over 1 eV, and the worst by 3.9 eV. Sorted afterwards, those with a face that is said to be made neutral by a partly filled plane, or with a warning of a field, did no better than predicting no change, and those with a gap of over 6 eV were about 1.2 eV off. The work and the dipole are unchecked. About a fifth of the library was added after this comparison: most of its magnets, ordered alloys and semimetals, every crystal of over 24 atoms, and those with Pr, Nd or a noble gas.", "properties": {"valence offset": {"bar": "missed, with a mean error in a change of 0.92 eV, against a bar of 0.35 and 1.76 for predicting no change", "least_change_taken_as_resolved": "0.95 eV"}, "conduction offset": {"bar": "missed, with a mean error in a change of 0.70 eV, against a bar of 0.35 and 1.42 for predicting no change", "least_change_taken_as_resolved": "0.95 eV"}}}, "known_limit": "Our DFT code often warns that a k-mesh, which is shifted off Γ, lacks the crystal's symmetry. For 107 bulk crystals with that warning, the HSE06 gaps were within 0.1 eV of VASP's. Its effect on the slabs is untested.", "warnings": ["Nothing tests how far the two crystals would react in time, or whether this interface could be grown. Other faces, endings or oxygen contents can give very different values."], "substrate": {"formula": "InSe", "space_group": "R3m", "lattice_lengths_A": [4.022, 4.022, 25.297], "face": "(0001)", "cells_in_the_ending": 1, "outer_planes_before_relaxing": "Se, In at 1.3 Å", "on_the_relaxed_bare_face": "each element's outermost atom lies at a depth of 0.0 Å for Se and 1.3 Å for In", "hse06_gap_eV": 1.12, "r2scan_rvv10_gap_without_spin_orbit_coupling_eV": 0.8, "spin_orbit_coupling_included": true, "bare_ionisation_energy_eV": 5.68, "bare_electron_affinity_eV": 4.55}, "film": {"formula": "BaAl2O4", "space_group": "P6_322", "lattice_lengths_A": [5.183, 5.183, 8.867], "face": "(0001)", "cells_in_the_ending": 1, "outer_planes_before_relaxing": "Al, O₃ at 0.5 Å, Al at 1.0 Å, BaO at 2.7 Å", "on_the_relaxed_bare_face": "each element's outermost atom lies at a depth of 0.0 Å for Al, 0.2 Å for O and 2.3 Å for Ba", "note": "The lattice lengths are the unstrained crystal's, and the bare levels the strained film's.", "hse06_gap_eV": 5.63, "r2scan_rvv10_gap_without_spin_orbit_coupling_eV": 4.43, "spin_orbit_coupling_included": true, "bare_ionisation_energy_eV": 7.28, "bare_electron_affinity_eV": 1.65}, "fit": "4 cells of BaAl₂O₄(0001) on 7 of InSe(0001), with [11-20] along [41-50], in 98.1 Å² and 224 atoms; the film is strained by +2.6% and +2.6% in the plane and −1.1% along its normal", "values": {"valence_offset_eV": -1.16, "conduction_offset_eV": 3.35, "work_of_separation_J_per_m2": 0.32, "shortest_distance_across_A": 2.89, "interface_dipole_eV": 0.44, "alignment": "straddling (type I), with the lower conduction edge in InSe and the higher valence edge in InSe"}, "standard_errors": {"work_of_separation_J_per_m2": 0.02, "valence_offset_eV": 0.04, "conduction_offset_eV": 0.04, "interface_dipole_eV": 0.5, "shortest_distance_across_A": 0.21}, "definitions": {"valence_offset_eV": "The film's valence edge less the substrate's.", "conduction_offset_eV": "The film's conduction edge less the substrate's.", "work_of_separation_J_per_m2": "The energy to part the interface into two relaxed slabs, with the film still strained.", "shortest_distance_across_A": "The shortest distance between an atom of the substrate and one of the film.", "interface_dipole_eV": "How far joining raises the film's levels against the substrate's, from where a common vacuum level puts them.", "standard_errors": "Rough allowances for tied endings, a field in a slab, charge in r²SCAN's bands or a semimetal's gap on the k-mesh. They aren't statistical, and leave out the method's own error."}, "search": ["the learned potential PET-MAD, with D3's dispersion, relaxed 64 placings of 2 pairs of endings, and has a work of separation of 0.39 J/m² for this one", "InSe ends, before relaxing and in one cell of its face, in Se, In at 1.3 Å", "BaAl₂O₄ ends, before relaxing and in one cell of its face, in Al, O₃ at 0.5 Å, Al at 1.0 Å, BaO at 2.7 Å", "BaAl₂O₄ is chiral, and the search may have laid it in either hand"], "other_endings": ["in the same DFT with BaAl₂O₄ ending in BaO, Al at 1.7 Å, O₃ at 2.2 Å, Al at 2.7 Å, which ranks 0.02 J/m² behind: valence offset −1.09 eV, conduction offset +3.42 eV, dipole −0.55 eV and work of separation 0.27 J/m², with a bare ionisation energy of 6.21 eV for BaAl₂O₄ and O–Se nearest across (its joined cell's furthest atom, of O, moved 0.65 Å)", "another pair of endings ties with the first, in this ranking or in the potential's alone, so its values could have come first"], "bonding": "shortest distance across 2.89 Å (Al–Se, the film's atom first); contacts within 1.17 times their covalent radii and 0.7 Å of both atoms' shortest: none", "structure": {"cell_A": [[-2.011, 10.449, 0.0], [-8.044, -6.966, 0.0], [0.0, 0.0, 60.48]], "symbols": "Se In In Se Se In In Se Se In In Se Se In In Se Se In In Se Se In In Se Se In In Se Se In In Se Se In In Se Se In In Se Se In In Se Se In In Se Se In In Se Se In In Se Se In In Se Se In In Se Se In In Se Se In In Se Se In In Se Se In In Se Se In In Se Ba O Al O O O Al Ba O Al O O O Al Ba O Al O O O Al Ba O Al O O O Al Ba O Al O O O Al Ba O Al O O O Al Ba O Al O O O Al Ba O Al O O O Al Ba O Al O O O Al Ba O Al O O O Al Ba O Al O O O Al Ba O Al O O O Al Ba O Al O O O Al Ba O Al O O O Al Ba O Al O O O Al Ba O Al O O O Al Ba O Al O O O Al Ba O Al O O O Al Ba O Al O O O Al Ba O Al O O O Al", "substrate_atoms": 84, "positions_from_the_learned_potential_A": [[-4.02, 0.01, 7.76], [-6.03, -1.15, 9.03], [-6.03, -1.16, 11.83], [-4.02, 6.97, 13.1], [-6.03, -1.16, 16.2], [-4.02, -2.32, 17.47], [-4.02, -2.32, 20.26], [-6.03, -1.16, 21.53], [-4.02, -2.32, 24.63], [-6.03, -3.48, 25.89], [-7.97, -0.02, 28.73], [-4.04, -2.27, 29.97], [-6.03, 3.49, 7.76], [-8.04, 2.33, 9.03], [-8.04, 2.32, 11.83], [-4.02, 0.0, 13.1], [-8.04, 2.32, 16.2], [-6.03, 1.16, 17.47], [-6.03, 1.16, 20.26], [-8.04, 2.32, 21.53], [-6.03, 1.16, 24.63], [-8.04, -0.01, 25.91], [-8.05, -6.92, 28.68], [-5.98, 1.15, 29.97], [-2.01, 3.49, 7.76], [-4.02, 2.33, 9.03], [-4.02, 2.32, 11.83], [-0.0, 0.0, 13.1], [-4.02, 2.32, 16.2], [-2.01, 1.16, 17.47], [-2.01, 1.16, 20.26], [-4.02, 2.32, 21.53], [-2.01, 1.16, 24.63], [-4.02, 0.0, 25.87], [-6.07, 3.44, 28.68], [-2.05, 1.11, 29.97], [-4.02, 6.97, 7.76], [-6.03, 5.81, 9.03], [-6.03, 5.81, 11.83], [-2.01, 3.48, 13.1], [-6.03, 5.81, 16.2], [-4.02, 4.64, 17.47], [-4.02, 4.64, 20.26], [-6.03, 5.81, 21.53], [-4.02, 4.64, 24.63], [-6.03, 3.48, 25.9], [-5.97, -3.51, 28.68], [-4.1, 4.68, 29.95], [-6.03, -3.48, 7.76], [-8.04, -4.64, 9.03], [-8.04, -4.64, 11.83], [-6.03, 3.48, 13.1], [-8.04, -4.64, 16.2], [-8.04, 4.64, 17.47], [-8.04, 4.64, 20.26], [-8.04, -4.64, 21.53], [-8.04, 4.64, 24.63], [-0.0, 0.0, 25.9], [-2.06, 3.42, 28.73], [-8.04, 4.64, 29.94], [-8.04, 0.01, 7.76], [-2.01, 5.81, 9.03], [-2.01, 5.81, 11.83], [-6.03, -3.48, 13.1], [-2.01, 5.81, 16.2], [-8.04, -2.32, 17.47], [-8.04, -2.32, 20.26], [-2.01, 5.81, 21.53], [-8.04, -2.32, 24.63], [-2.02, 3.49, 25.91], [-4.04, 7.03, 28.73], [-8.04, -2.42, 29.94], [-8.04, -6.96, 7.76], [-2.01, -1.15, 9.03], [-2.01, -1.16, 11.83], [-8.04, 0.0, 13.1], [-2.01, -1.16, 16.2], [-2.01, 8.13, 17.47], [-2.01, 8.13, 20.26], [-2.01, -1.16, 21.53], [-2.01, 8.13, 24.63], [-4.02, 6.97, 25.91], [-4.02, -0.01, 28.62], [-1.93, 8.17, 29.95], [-6.04, 2.35, 52.42], [-7.04, -0.57, 52.72], [-7.05, -0.56, 51.0], [-9.26, 3.46, 50.42], [-7.49, 1.09, 50.44], [-2.39, 7.71, 50.41], [-9.06, 1.77, 49.96], [-6.04, 2.34, 48.22], [-9.05, 1.76, 48.23], [-9.05, 1.76, 46.49], [-2.66, 9.16, 46.03], [-7.85, 2.97, 46.03], [-8.61, 0.12, 46.03], [-7.04, -0.56, 45.58], [-6.04, 2.34, 43.84], [-7.04, -0.56, 43.84], [-7.04, -0.56, 42.11], [-9.25, 3.46, 41.65], [-7.49, 1.09, 41.65], [-2.38, 7.71, 41.65], [-9.05, 1.76, 41.19], [-6.04, 2.34, 39.46], [-9.05, 1.76, 39.46], [-9.05, 1.76, 37.73], [-2.66, 9.16, 37.27], [-7.85, 2.97, 37.27], [-8.61, 0.12, 37.27], [-7.03, -0.55, 36.81], [-6.05, 2.35, 34.99], [-6.98, -0.42, 35.09], [-7.04, -0.52, 33.36], [-9.21, 3.44, 32.86], [-7.55, 1.06, 32.82], [-2.36, 7.78, 33.15], [-9.09, 1.75, 32.62], [-1.02, 0.61, 52.42], [-4.02, 8.13, 52.72], [-4.03, 8.15, 51.0], [-4.23, 1.72, 50.42], [-2.46, -0.65, 50.44], [-5.41, -0.99, 50.41], [-4.03, 0.02, 49.96], [-1.01, 0.6, 48.22], [-4.02, 0.02, 48.23], [-4.02, 0.02, 46.49], [-5.67, 0.46, 46.03], [-2.82, 1.23, 46.03], [-3.58, -1.63, 46.03], [-4.02, 8.15, 45.58], [-1.01, 0.6, 43.84], [-4.02, 8.15, 43.84], [-4.03, 8.15, 42.11], [-4.22, 1.71, 41.65], [-2.46, -0.66, 41.65], [-5.39, -1.0, 41.65], [-4.03, 0.02, 41.19], [-1.01, 0.6, 39.46], [-4.02, 0.02, 39.46], [-4.02, 0.02, 37.73], [-5.67, 0.46, 37.27], [-2.82, 1.23, 37.27], [-3.58, -1.63, 37.27], [-4.04, 8.14, 36.81], [-0.99, 0.63, 35.0], [-4.21, 8.11, 35.09], [-4.05, 8.14, 33.36], [-4.17, 1.71, 32.89], [-2.5, -0.68, 32.91], [-5.4, -0.93, 32.91], [-4.02, 0.04, 32.67], [-2.02, 5.83, 52.42], [-3.01, 2.91, 52.72], [-3.03, 2.92, 51.0], [-5.24, 6.95, 50.42], [-3.47, 4.57, 50.44], [-6.41, 4.23, 50.41], [-5.04, 5.25, 49.96], [-2.02, 5.83, 48.22], [-5.02, 5.25, 48.23], [-5.03, 5.24, 46.49], [-6.68, 5.68, 46.03], [-3.83, 6.45, 46.03], [-4.58, 3.6, 46.03], [-3.02, 2.92, 45.58], [-2.01, 5.82, 43.84], [-3.02, 2.92, 43.84], [-3.02, 2.92, 42.11], [-5.23, 6.94, 41.65], [-3.47, 4.57, 41.65], [-6.4, 4.23, 41.65], [-5.03, 5.25, 41.19], [-2.01, 5.82, 39.46], [-5.03, 5.25, 39.46], [-5.03, 5.24, 37.73], [-6.68, 5.68, 37.27], [-3.83, 6.45, 37.27], [-4.58, 3.6, 37.27], [-3.01, 2.91, 36.81], [-2.0, 5.83, 35.05], [-2.91, 2.78, 35.09], [-2.98, 2.92, 33.36], [-5.14, 6.91, 32.78], [-3.51, 4.56, 33.14], [-6.38, 4.3, 32.89], [-4.98, 5.23, 32.62], [-5.04, -2.87, 52.42], [-8.04, 4.65, 52.72], [-8.05, 4.67, 51.0], [-8.25, -1.76, 50.42], [-6.49, -4.14, 50.44], [-1.38, 2.49, 50.41], [-8.05, -3.46, 49.96], [-5.03, -2.88, 48.22], [-8.04, -3.46, 48.23], [-8.05, -3.46, 46.49], [-1.65, 3.94, 46.03], [-6.84, -2.26, 46.03], [-7.6, -5.11, 46.03], [-8.05, 4.66, 45.58], [-5.03, -2.88, 43.84], [-8.05, 4.67, 43.84], [-8.05, 4.66, 42.11], [-8.24, -1.77, 41.65], [-6.48, -4.14, 41.65], [-1.37, 2.49, 41.65], [-8.05, -3.46, 41.19], [-5.03, -2.88, 39.46], [-8.05, -3.46, 39.46], [-8.05, -3.46, 37.73], [-1.65, 3.94, 37.27], [-6.84, -2.26, 37.27], [-7.6, -5.11, 37.27], [-8.05, 4.66, 36.79], [-5.02, -2.88, 35.0], [-8.06, 4.66, 35.04], [-8.04, 4.68, 33.29], [-8.2, -1.78, 33.1], [-6.53, -4.14, 32.88], [-1.37, 2.58, 32.8], [-8.04, -3.4, 32.6]], "relaxed_positions_A": [[-4.02, 0.01, 7.76], [-6.03, -1.15, 9.03], [-6.03, -1.16, 11.83], [-4.02, 6.97, 13.1], [-6.03, -1.16, 16.2], [-4.02, -2.32, 17.47], [-4.02, -2.32, 20.26], [-6.03, -1.16, 21.53], [-4.02, -2.32, 24.63], [-6.03, -3.48, 25.89], [-7.98, -0.0, 28.71], [-4.04, -2.28, 29.98], [-6.03, 3.49, 7.76], [-8.04, 2.33, 9.03], [-8.04, 2.32, 11.83], [-4.02, 0.0, 13.1], [-8.04, 2.32, 16.2], [-6.03, 1.16, 17.47], [-6.03, 1.16, 20.26], [-8.04, 2.32, 21.53], [-6.03, 1.16, 24.63], [-8.04, -0.01, 25.91], [-8.05, -6.92, 28.67], [-5.99, 1.16, 29.98], [-2.01, 3.49, 7.76], [-4.02, 2.33, 9.03], [-4.02, 2.32, 11.83], [0.0, 0.0, 13.1], [-4.02, 2.32, 16.2], [-2.01, 1.16, 17.47], [-2.01, 1.16, 20.26], [-4.02, 2.32, 21.53], [-2.01, 1.16, 24.63], [-4.02, 0.0, 25.88], [-6.07, 3.45, 28.67], [-2.04, 1.12, 29.98], [-4.02, 6.97, 7.76], [-6.03, 5.81, 9.03], [-6.03, 5.81, 11.83], [-2.01, 3.48, 13.1], [-6.03, 5.81, 16.2], [-4.02, 4.64, 17.47], [-4.02, 4.64, 20.26], [-6.03, 5.81, 21.53], [-4.02, 4.64, 24.63], [-6.03, 3.48, 25.9], [-5.98, -3.5, 28.67], [-4.09, 4.68, 29.94], [-6.03, -3.48, 7.76], [-8.04, -4.64, 9.03], [-8.04, -4.64, 11.83], [-6.03, 3.48, 13.1], [-8.04, -4.64, 16.2], [-8.04, 4.64, 17.47], [-8.04, 4.64, 20.26], [-8.04, -4.64, 21.53], [-8.04, 4.64, 24.63], [-0.0, 0.0, 25.9], [-2.05, 3.42, 28.71], [-8.04, 4.65, 29.93], [-8.04, 0.01, 7.76], [-2.01, 5.81, 9.03], [-2.01, 5.81, 11.83], [-6.03, -3.48, 13.1], [-2.01, 5.81, 16.2], [-8.04, -2.32, 17.47], [-8.04, -2.32, 20.26], [-2.01, 5.81, 21.53], [-8.04, -2.32, 24.63], [-2.02, 3.48, 25.91], [-4.05, 7.03, 28.71], [-8.04, -2.4, 29.93], [-8.04, -6.96, 7.76], [-2.01, -1.15, 9.03], [-2.01, -1.16, 11.83], [-8.04, 0.0, 13.1], [-2.01, -1.16, 16.2], [-2.01, 8.13, 17.47], [-2.01, 8.13, 20.26], [-2.01, -1.16, 21.53], [-2.01, 8.13, 24.63], [-4.02, 6.97, 25.91], [-4.02, 0.0, 28.64], [-1.95, 8.17, 29.94], [-6.04, 2.35, 52.41], [-7.03, -0.57, 52.71], [-7.05, -0.56, 50.99], [-9.26, 3.47, 50.41], [-7.49, 1.09, 50.42], [-2.39, 7.71, 50.4], [-9.06, 1.77, 49.95], [-6.04, 2.34, 48.21], [-9.04, 1.76, 48.22], [-9.05, 1.76, 46.48], [-2.66, 9.16, 46.02], [-7.85, 2.97, 46.02], [-8.61, 0.12, 46.02], [-7.04, -0.56, 45.56], [-6.04, 2.34, 43.83], [-7.04, -0.56, 43.83], [-7.04, -0.56, 42.1], [-9.25, 3.46, 41.64], [-7.49, 1.09, 41.64], [-2.38, 7.71, 41.64], [-9.05, 1.76, 41.18], [-6.04, 2.34, 39.45], [-9.05, 1.76, 39.45], [-9.05, 1.76, 37.72], [-2.66, 9.16, 37.26], [-7.85, 2.97, 37.26], [-8.61, 0.12, 37.26], [-7.03, -0.55, 36.8], [-6.05, 2.35, 35.04], [-6.97, -0.41, 35.08], [-7.04, -0.52, 33.35], [-9.21, 3.44, 32.86], [-7.55, 1.06, 32.81], [-2.36, 7.77, 33.13], [-9.08, 1.76, 32.65], [-1.02, 0.61, 52.41], [-4.02, 8.13, 52.71], [-4.03, 8.15, 50.99], [-4.23, 1.72, 50.41], [-2.46, -0.65, 50.42], [-5.41, -0.99, 50.4], [-4.03, 0.02, 49.95], [-1.01, 0.6, 48.21], [-4.02, 0.02, 48.22], [-4.02, 0.02, 46.48], [-5.67, 0.46, 46.02], [-2.82, 1.23, 46.02], [-3.58, -1.63, 46.02], [-4.02, 8.15, 45.56], [-1.01, 0.6, 43.83], [-4.02, 8.15, 43.83], [-4.02, 8.15, 42.1], [-4.22, 1.71, 41.64], [-2.46, -0.66, 41.64], [-5.39, -1.0, 41.64], [-4.03, 0.02, 41.18], [-1.01, 0.6, 39.45], [-4.02, 0.02, 39.45], [-4.02, 0.02, 37.72], [-5.67, 0.46, 37.26], [-2.82, 1.23, 37.26], [-3.58, -1.63, 37.26], [-4.04, 8.15, 36.8], [-1.0, 0.62, 35.04], [-4.21, 8.12, 35.08], [-4.05, 8.14, 33.35], [-4.17, 1.71, 32.87], [-2.49, -0.68, 32.89], [-5.4, -0.93, 32.88], [-4.02, 0.03, 32.7], [-2.02, 5.84, 52.41], [-3.01, 2.91, 52.71], [-3.02, 2.92, 50.99], [-5.23, 6.95, 50.41], [-3.47, 4.57, 50.42], [-6.41, 4.23, 50.4], [-5.04, 5.25, 49.95], [-2.02, 5.83, 48.21], [-5.02, 5.25, 48.22], [-5.03, 5.24, 46.48], [-6.68, 5.68, 46.02], [-3.83, 6.45, 46.02], [-4.58, 3.6, 46.02], [-3.02, 2.92, 45.56], [-2.01, 5.82, 43.83], [-3.02, 2.92, 43.83], [-3.02, 2.92, 42.1], [-5.23, 6.94, 41.64], [-3.46, 4.57, 41.64], [-6.4, 4.23, 41.64], [-5.03, 5.25, 41.18], [-2.01, 5.82, 39.45], [-5.03, 5.25, 39.45], [-5.03, 5.24, 37.72], [-6.68, 5.68, 37.26], [-3.83, 6.45, 37.26], [-4.58, 3.6, 37.26], [-3.01, 2.91, 36.8], [-2.01, 5.83, 35.08], [-2.92, 2.78, 35.07], [-2.99, 2.91, 33.35], [-5.14, 6.91, 32.77], [-3.51, 4.56, 33.13], [-6.39, 4.29, 32.88], [-4.99, 5.23, 32.65], [-5.04, -2.87, 52.41], [-8.04, 4.65, 52.71], [-8.05, 4.67, 50.99], [-8.25, -1.76, 50.41], [-6.49, -4.14, 50.42], [-1.38, 2.49, 50.4], [-8.05, -3.46, 49.95], [-5.03, -2.88, 48.21], [-8.04, -3.46, 48.22], [-8.05, -3.46, 46.48], [-1.65, 3.94, 46.02], [-6.84, -2.26, 46.02], [-7.6, -5.11, 46.02], [-8.05, 4.66, 45.56], [-5.03, -2.88, 43.83], [-8.05, 4.67, 43.83], [-8.05, 4.66, 42.1], [-8.24, -1.77, 41.64], [-6.48, -4.14, 41.64], [-1.37, 2.49, 41.64], [-8.05, -3.46, 41.18], [-5.03, -2.88, 39.45], [-8.04, -3.46, 39.45], [-8.05, -3.46, 37.72], [-1.65, 3.94, 37.26], [-6.84, -2.26, 37.26], [-7.6, -5.11, 37.26], [-8.05, 4.66, 36.78], [-5.02, -2.89, 35.04], [-8.05, 4.66, 35.04], [-8.04, 4.68, 33.29], [-8.21, -1.79, 33.1], [-6.52, -4.14, 32.88], [-1.37, 2.58, 32.79], [-8.04, -3.41, 32.64]], "largest_force_eV_per_A": 0.075}, "run_times": ["structure search with the learned potential PET-MAD and D3 (224 atoms): 814 s on 16 vCPUs (AMD EPYC).", "r²SCAN+rVV10 potentials and edges of a bulk crystal in our DFT code, 2 runs (4 to 14 atoms): 6 to 8 s each on 16 vCPUs (AMD EPYC, Intel Xeon).", "HSE06 band edges of a bulk crystal in our DFT code, 2 runs (4 to 14 atoms): 11 to 13 s each on 16 vCPUs (AMD EPYC).", "r²SCAN+rVV10 relaxation of a slab in our DFT code, 5 runs (84 to 224 atoms): 169 to 1,603 s each on 16 vCPUs (Intel Xeon).", "r²SCAN+rVV10 single point of a slab in our DFT code, 5 runs (84 to 224 atoms): 54 to 456 s each on 16 vCPUs (Intel Xeon)."]}